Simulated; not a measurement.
{"material": "Fd-3m ZnGa₂O₄(100) on P-42₁m BaTe₃(001)", "family": "junctions of semiconductors and insulators", "design": {"substrate": "BaTe3", "film": "ZnGa2O4", "fit": 1}, "method": "One abrupt interface between two stoichiometric slabs in vacuum, at 0 K, with the film strained to the substrate. Indices are on the axes of each space group's standard setting. Each crystal was relaxed beforehand in r²SCAN+rVV10 in VASP. The learned potential PET-MAD ranked its faces and endings, and with D3 chose the arrangement, and but for magnetic metals and some other magnets set the film's thinning and inner displacements and each slab's far face, which DFT holds as they are. r²SCAN+rVV10 in our DFT code (PAW, 480 eV, dipole correction) relaxed up to 6 Å on each side of the interface, and the same atoms of each slab alone, for up to three pairs of endings. The values are those of the pair with the highest work of separation less the cost of its two cuts, which is the potential's less what the bare slabs gain in DFT. A further search with PET-MAD and D3 then tried ZnGa₂O₄(100) ending in a chessboard of its tetrahedral cations, which needs a doubled cell. Its best pair of endings was relaxed in the same way, with its next if that was within 0.5 J/m², unless the potential put them over 1.5 J/m² behind the first search's best. They're ranked against single points of the first search's leading pair on that build, whose relaxed bare substrate they use where they share it. In that ranking the cuts' costs are from the bare slabs' DFT energies, with the potential's allowance for one face of a slab having relaxed more than the other. Any lead of under 0.4 J/m² then counts as a tie. Band edges are those of the unstrained bulk crystals in HSE06, plus any spin–orbit shift, lined up by the atoms' potentials in each slab's middle, and followed to the interface along any field there. The spin–orbit shifts of BaTe₃ and ZnGa₂O₄ are from r²SCAN in VASP. For ZnGa₂O₄, VASP's first run ended with a residual of over 0.02 in its density, so the shifts are a second's, which left the kinetic energy's density unmixed.", "check_against_measurements": {"summary": "The valence offsets were compared with published measurements on 103 pairs, whatever face was measured, and the conduction offsets on 40, many of them derived from measured gaps. They were 0.91 and 0.93 eV off (root mean square). Half of the valence offsets were within 0.38 eV, but 19 missed by over 1 eV, and the worst by 3.9 eV. Sorted afterwards, those with a face that is said to be made neutral by a partly filled plane, or with a warning of a field, did no better than predicting no change, and those with a gap of over 6 eV were about 1.2 eV off. The work and the dipole are unchecked. About a fifth of the library was added after this comparison: most of its magnets, ordered alloys and semimetals, every crystal of over 24 atoms, and those with Pr, Nd or a noble gas.", "properties": {"valence offset": {"bar": "missed, with a mean error in a change of 0.92 eV, against a bar of 0.35 and 1.76 for predicting no change", "least_change_taken_as_resolved": "0.95 eV"}, "conduction offset": {"bar": "missed, with a mean error in a change of 0.70 eV, against a bar of 0.35 and 1.42 for predicting no change", "least_change_taken_as_resolved": "0.95 eV"}}}, "known_limit": "Our DFT code often warns that a k-mesh, which is shifted off Γ, lacks the crystal's symmetry. For 107 bulk crystals with that warning, the HSE06 gaps were within 0.1 eV of VASP's. Its effect on the slabs is untested.", "warnings": ["Nothing tests how far the two crystals would react in time, or whether this interface could be grown. Other faces, endings or oxygen contents can give very different values."], "caution": "Some of these results are doubtful; see the notes after them.", "substrate": {"formula": "BaTe3", "space_group": "P-42_1m", "lattice_lengths_A": [7.971, 7.971, 4.426], "face": "(001)", "cells_in_the_ending": 1, "outer_planes_before_relaxing": "Te₂, Te at 1.7 Å, Ba₂ at 2.2 Å, Te at 2.7 Å (the cut goes through a plane of Te₄, and leaves it partly filled, with Te₂)", "on_the_relaxed_bare_face": "each element's outermost atom lies at a depth of 0.0 Å for Te and 2.0 Å for Ba", "hse06_gap_eV": 1.37, "r2scan_rvv10_gap_without_spin_orbit_coupling_eV": 1.07, "spin_orbit_coupling_included": true, "bare_ionisation_energy_eV": 6.11, "bare_electron_affinity_eV": 4.73}, "film": {"formula": "ZnGa2O4", "space_group": "Fd-3m", "lattice_lengths_A": [8.322, 8.322, 8.322], "face": "(100)", "cells_in_the_ending": 1, "outer_planes_before_relaxing": "GaO₂, Zn at 1.1 Å, Ga₂O₄ at 2.2 Å (the cut goes through a plane of Ga₂O₄, and leaves it partly filled, with GaO₂)", "on_the_relaxed_bare_face": "each element's outermost atom lies at a depth of 0.0 Å for O, 0.6 Å for Ga and 1.2 Å for Zn", "note": "The lattice lengths are the unstrained crystal's, and the bare levels the strained film's.", "hse06_gap_eV": 4.41, "r2scan_rvv10_gap_without_spin_orbit_coupling_eV": 3.2, "spin_orbit_coupling_included": true, "bare_ionisation_energy_eV": null, "bare_electron_affinity_eV": null}, "fit": "2 cells of ZnGa₂O₄(100) on 1 of BaTe₃(001), with [010] along [100], in 63.5 Å² and 166 atoms; the film is strained by −4.2% and −4.2% in the plane and +5.1% along its normal", "values": {"valence_offset_eV": -3.49, "conduction_offset_eV": -0.45, "work_of_separation_J_per_m2": null, "shortest_distance_across_A": 2.19, "interface_dipole_eV": null, "alignment": "staggered (type II), with the lower conduction edge in ZnGa₂O₄ and the higher valence edge in BaTe₃"}, "standard_errors": {"work_of_separation_J_per_m2": null, "valence_offset_eV": 1.28, "conduction_offset_eV": 1.28, "interface_dipole_eV": null, "shortest_distance_across_A": 0.25}, "definitions": {"valence_offset_eV": "The film's valence edge less the substrate's.", "conduction_offset_eV": "The film's conduction edge less the substrate's.", "work_of_separation_J_per_m2": "The energy to part the interface into two relaxed slabs, with the film still strained.", "shortest_distance_across_A": "The shortest distance between an atom of the substrate and one of the film.", "interface_dipole_eV": "How far joining raises the film's levels against the substrate's, from where a common vacuum level puts them.", "standard_errors": "Rough allowances for tied endings, a field in a slab, charge in r²SCAN's bands or a semimetal's gap on the k-mesh. They aren't statistical, and leave out the method's own error."}, "search": ["BaTe₃ ends, before relaxing and in one cell of its face, in Te₂, Te at 1.7 Å, Ba₂ at 2.2 Å, Te at 2.7 Å (the cut goes through a plane of Te₄, and leaves it partly filled, with Te₂)", "ZnGa₂O₄ ends, before relaxing and in one cell of its face, in GaO₂, Zn at 1.1 Å, Ga₂O₄ at 2.2 Å (the cut goes through a plane of Ga₂O₄, and leaves it partly filled, with GaO₂)"], "other_endings": null, "bonding": "shortest distance across 2.19 Å (O–Te, the film's atom first); contacts within 1.17 times their covalent radii and 0.7 Å of both atoms' shortest: O–Te 1.6 per nm² at 2.19 Å, O–Ba 6.3 per nm² at 2.56–2.81 Å, Ga–Te 4.7 per nm² at 2.56–2.65 Å", "structure": {"cell_A": [[7.971, 0.0, 0.0], [0.0, 7.971, 0.0], [0.0, 0.0, 56.0]], "symbols": "Te Te Te Ba Ba Te Te Te Te Te Te Ba Ba Te Te Te Te Te Te Ba Ba Te Te Te Te Te Te Ba Ba Te Te Te Te Te Te Ba Ba Te Te Te O O Ga Zn O O Ga Ga O O Zn O O Ga Ga O O Zn O O Ga Ga O O Zn O O Ga Ga O O Zn O O Ga Ga O O Zn O O Ga Ga O O Zn O O Ga Ga O O Zn O O Ga Ga O O Zn Ga O O O O Ga Zn O O Ga Ga O O Zn O O Ga Ga O O Zn O O Ga Ga O O Zn O O Ga Ga O O Zn O O Ga Ga O O Zn O O Ga Ga O O Zn O O Ga Ga O O Zn O O Ga Ga O O Zn Ga O O", "substrate_atoms": 40, "positions_from_the_learned_potential_A": [[1.58, 5.58, 6.67], [6.37, 2.4, 6.67], [7.96, 3.99, 8.32], [7.97, 0.02, 8.76], [3.98, 4.0, 8.76], [3.99, 0.01, 9.53], [2.31, 1.67, 11.02], [5.65, 6.31, 11.02], [1.64, 5.63, 11.06], [6.32, 2.35, 11.06], [0.0, 3.99, 12.69], [0.0, 0.0, 13.23], [3.99, 3.99, 13.23], [3.99, 0.0, 13.76], [2.38, 1.6, 15.42], [5.59, 6.37, 15.42], [1.6, 5.59, 15.45], [6.37, 2.38, 15.45], [0.0, 3.99, 17.11], [0.0, 0.0, 17.65], [3.99, 3.99, 17.65], [3.99, 0.0, 18.19], [2.38, 1.6, 19.85], [5.59, 6.37, 19.85], [1.6, 5.59, 19.88], [6.37, 2.38, 19.88], [0.0, 3.99, 21.54], [0.0, 0.0, 22.08], [3.99, 3.99, 22.08], [3.99, 0.0, 22.62], [2.35, 1.63, 24.22], [5.6, 6.34, 24.31], [1.67, 5.64, 24.14], [6.3, 2.3, 24.17], [0.02, 3.96, 25.61], [7.9, 0.09, 26.74], [3.75, 4.14, 26.81], [4.28, 7.64, 26.85], [2.86, 1.17, 28.74], [6.73, 5.15, 28.64], [2.87, 2.87, 49.33], [5.79, 3.69, 48.77], [6.35, 5.36, 48.7], [3.84, 3.78, 48.0], [4.63, 7.03, 47.03], [6.9, 5.0, 46.87], [0.82, 4.86, 46.61], [2.71, 6.99, 47.05], [4.83, 2.84, 46.55], [2.73, 5.04, 46.88], [5.73, 6.08, 45.7], [2.79, 6.89, 44.78], [0.95, 4.99, 44.69], [2.88, 5.01, 44.59], [4.86, 2.98, 44.6], [2.91, 3.07, 44.46], [4.79, 4.93, 44.46], [3.8, 7.92, 43.5], [4.79, 3.05, 42.57], [2.91, 4.92, 42.57], [4.85, 4.99, 42.42], [2.85, 2.99, 42.42], [4.9, 6.92, 42.27], [6.78, 5.05, 42.27], [1.86, 5.98, 41.33], [2.79, 2.94, 40.39], [4.91, 5.04, 40.39], [6.84, 4.99, 40.23], [4.85, 6.98, 40.24], [2.92, 7.03, 40.08], [0.8, 4.93, 40.08], [3.85, 3.99, 39.14], [4.79, 7.04, 38.2], [6.9, 4.92, 38.2], [0.86, 4.99, 38.05], [2.85, 6.98, 38.05], [4.9, 2.93, 37.9], [2.8, 5.05, 37.9], [5.84, 5.98, 36.95], [2.79, 6.92, 36.01], [0.92, 5.04, 36.01], [2.85, 4.99, 35.86], [4.85, 2.99, 35.86], [2.92, 3.05, 35.71], [4.79, 4.93, 35.71], [3.83, 0.03, 34.8], [4.8, 3.04, 33.81], [2.94, 4.9, 33.84], [4.88, 4.96, 33.7], [2.87, 2.97, 33.71], [4.89, 6.9, 33.58], [6.81, 5.05, 33.44], [1.86, 5.97, 32.73], [2.74, 2.97, 31.65], [4.88, 5.09, 31.62], [6.82, 5.08, 31.33], [4.77, 7.02, 31.66], [2.84, 6.95, 31.32], [0.84, 5.0, 31.29], [3.82, 3.99, 30.36], [6.3, 2.72, 29.32], [4.47, 2.67, 29.03], [2.78, 4.84, 29.01], [6.86, 6.86, 49.33], [1.81, 7.67, 48.77], [2.37, 1.37, 48.7], [7.83, 7.76, 48.0], [0.64, 3.04, 47.03], [2.92, 1.02, 46.87], [4.81, 0.88, 46.61], [6.69, 3.01, 47.05], [0.84, 6.83, 46.55], [6.71, 1.05, 46.88], [1.74, 2.1, 45.7], [6.77, 2.91, 44.78], [4.93, 1.0, 44.69], [6.86, 1.02, 44.59], [0.87, 6.97, 44.6], [6.89, 7.05, 44.46], [0.81, 0.94, 44.46], [7.79, 3.94, 43.5], [0.8, 7.04, 42.57], [6.9, 0.94, 42.57], [0.86, 1.0, 42.42], [6.84, 6.98, 42.42], [0.92, 2.93, 42.27], [2.8, 1.06, 42.27], [5.84, 2.0, 41.33], [6.78, 6.92, 40.39], [0.92, 1.06, 40.39], [2.85, 1.0, 40.23], [0.86, 2.99, 40.24], [6.9, 3.05, 40.08], [4.79, 0.94, 40.08], [7.84, 0.0, 39.14], [0.8, 3.05, 38.2], [2.91, 0.94, 38.2], [4.85, 1.0, 38.05], [6.84, 2.99, 38.05], [0.92, 6.92, 37.9], [6.78, 1.06, 37.9], [1.86, 2.0, 36.95], [6.78, 2.94, 36.01], [4.91, 1.06, 36.01], [6.84, 1.0, 35.86], [0.86, 6.98, 35.86], [6.9, 7.03, 35.71], [0.8, 0.94, 35.71], [7.79, 4.04, 34.8], [0.78, 7.05, 33.84], [6.89, 0.95, 33.82], [0.85, 1.02, 33.7], [6.83, 6.98, 33.69], [0.9, 2.97, 33.56], [2.77, 1.05, 33.51], [5.83, 1.97, 32.56], [6.74, 7.0, 31.6], [0.89, 1.14, 31.63], [2.83, 1.0, 31.45], [0.82, 3.08, 31.65], [6.9, 3.08, 31.23], [4.72, 0.88, 31.42], [7.7, 0.19, 30.32], [1.83, 6.03, 29.88], [1.12, 7.46, 29.05], [7.11, 1.23, 28.84]], "relaxed_positions_A": [[1.58, 5.58, 6.67], [6.37, 2.4, 6.67], [7.96, 3.99, 8.32], [7.97, 0.02, 8.76], [3.98, 4.0, 8.76], [3.99, 0.01, 9.53], [2.31, 1.67, 11.02], [5.65, 6.31, 11.02], [1.64, 5.63, 11.06], [6.32, 2.35, 11.06], [0.0, 3.99, 12.69], [0.0, 0.0, 13.23], [3.99, 3.99, 13.23], [3.99, 0.0, 13.76], [2.38, 1.6, 15.42], [5.59, 6.37, 15.42], [1.6, 5.59, 15.45], [6.37, 2.38, 15.45], [0.0, 3.99, 17.11], [0.0, 0.0, 17.65], [3.99, 3.99, 17.65], [3.99, 0.0, 18.19], [2.38, 1.6, 19.85], [5.59, 6.37, 19.85], [1.6, 5.59, 19.88], [6.37, 2.38, 19.88], [0.0, 3.99, 21.54], [0.0, 0.0, 22.08], [3.99, 3.99, 22.08], [3.99, 0.0, 22.62], [2.37, 1.61, 24.22], [5.6, 6.36, 24.39], [1.68, 5.63, 24.23], [6.32, 2.31, 24.28], [0.05, 3.96, 25.71], [8.03, 0.06, 26.75], [3.78, 4.04, 26.81], [4.44, 7.52, 26.75], [2.95, 1.1, 28.85], [6.75, 5.1, 28.72], [2.94, 2.81, 49.4], [5.86, 3.62, 48.84], [6.43, 5.29, 48.77], [3.92, 3.71, 48.07], [4.7, 6.96, 47.1], [6.97, 4.94, 46.94], [0.9, 4.8, 46.68], [2.78, 6.93, 47.11], [4.9, 2.78, 46.62], [2.8, 4.97, 46.95], [5.8, 6.02, 45.77], [2.86, 6.83, 44.85], [1.02, 4.92, 44.76], [2.95, 4.94, 44.66], [4.93, 2.92, 44.67], [2.98, 3.0, 44.53], [4.86, 4.87, 44.53], [3.87, 7.86, 43.57], [4.86, 2.99, 42.64], [2.98, 4.86, 42.64], [4.92, 4.92, 42.49], [2.93, 2.93, 42.49], [4.98, 6.85, 42.34], [6.86, 4.98, 42.34], [1.93, 5.92, 41.4], [2.87, 2.87, 40.46], [4.98, 4.98, 40.46], [6.91, 4.92, 40.3], [4.92, 6.91, 40.3], [2.99, 6.97, 40.15], [0.87, 4.86, 40.15], [3.92, 3.93, 39.21], [4.86, 6.97, 38.27], [6.97, 4.86, 38.27], [0.93, 4.92, 38.12], [2.93, 6.91, 38.12], [4.98, 2.87, 37.97], [2.87, 4.98, 37.97], [5.91, 5.92, 37.02], [2.87, 6.86, 36.08], [0.99, 4.98, 36.08], [2.93, 4.92, 35.93], [4.92, 2.93, 35.93], [2.99, 2.98, 35.78], [4.86, 4.86, 35.78], [3.9, -0.03, 34.85], [4.88, 2.97, 33.9], [3.0, 4.84, 33.93], [4.95, 4.89, 33.74], [2.94, 2.91, 33.75], [4.96, 6.83, 33.65], [6.87, 4.99, 33.52], [1.92, 5.9, 32.78], [2.81, 2.93, 31.75], [4.94, 5.02, 31.7], [6.89, 5.02, 31.37], [4.83, 6.96, 31.72], [2.91, 6.89, 31.39], [0.9, 4.94, 31.36], [3.9, 3.92, 30.41], [6.37, 2.64, 29.35], [4.53, 2.59, 29.1], [2.86, 4.78, 29.07], [6.93, 6.79, 49.4], [1.88, 7.61, 48.84], [2.44, 1.31, 48.77], [7.9, 7.7, 48.07], [0.72, 2.98, 47.1], [2.99, 0.95, 46.94], [4.88, 0.81, 46.68], [6.76, 2.94, 47.11], [0.92, 6.76, 46.62], [6.78, 0.99, 46.95], [1.82, 2.03, 45.77], [6.85, 2.84, 44.85], [5.0, 0.94, 44.76], [6.94, 0.96, 44.66], [0.94, 6.9, 44.67], [6.96, 6.99, 44.53], [0.88, 0.88, 44.53], [7.86, 3.88, 43.57], [0.88, 6.97, 42.64], [6.97, 0.88, 42.64], [0.93, 0.94, 42.49], [6.91, 6.91, 42.49], [0.99, 2.87, 42.34], [2.87, 1.0, 42.34], [5.91, 1.93, 41.4], [6.85, 6.86, 40.46], [0.99, 0.99, 40.46], [2.93, 0.94, 40.3], [0.93, 2.93, 40.3], [6.97, 2.98, 40.15], [4.86, 0.88, 40.15], [7.91, -0.06, 39.21], [0.88, 2.99, 38.27], [2.98, 0.88, 38.27], [4.92, 0.94, 38.12], [6.91, 2.93, 38.12], [0.99, 6.85, 37.97], [6.86, 1.0, 37.97], [1.93, 1.93, 37.02], [6.85, 2.87, 36.08], [4.98, 0.99, 36.08], [6.91, 0.94, 35.93], [0.93, 6.91, 35.93], [6.97, 6.97, 35.78], [0.87, 0.88, 35.78], [7.86, 3.97, 34.85], [0.86, 6.99, 33.92], [6.96, 0.89, 33.91], [0.92, 0.95, 33.74], [6.91, 6.92, 33.73], [0.97, 2.91, 33.64], [2.83, 0.99, 33.59], [5.91, 1.92, 32.62], [6.81, 6.94, 31.69], [0.94, 1.07, 31.73], [2.89, 0.95, 31.47], [0.89, 3.02, 31.71], [6.97, 3.01, 31.31], [4.78, 0.82, 31.53], [7.78, 0.12, 30.37], [1.9, 5.96, 29.93], [1.2, 7.4, 29.13], [7.16, 1.14, 28.91]], "largest_force_eV_per_A": 0.06}, "notes_on_the_results": {"warnings": ["BaTe₃'s bare levels, and so the dipole, are those of its partly filled plane, and may be far from a real surface's. So may the line-up, where the crystals hardly bond.", "ZnGa₂O₄'s bare levels, and so the dipole, are those of its partly filled plane, and may be far from a real surface's. So may the line-up, where the crystals hardly bond.", "The joined cell has rearranged, moving an atom of Te in BaTe₃ by 1.7 Å and an atom of Ga in ZnGa₂O₄ by 1.5 Å, and another search could end elsewhere.", "Alone, the slab of ZnGa₂O₄ has rearranged, moving an atom of O by 1.9 Å. Its bare levels are that slab's, and the work is measured against it.", "Another arrangement ties with the reported one, so its values could have come first."], "why_null": "Values of work_of_separation_J_per_m2, interface_dipole_eV, other_endings, bare_ionisation_energy_eV and bare_electron_affinity_eV that aren't known to be sound are left out."}, "run_times": ["structure search with the learned potential PET-MAD and D3 (166 atoms): 513 s on 16 vCPUs (AMD EPYC).", "r²SCAN+rVV10 potentials and edges of a bulk crystal in our DFT code, 2 runs (8 to 14 atoms): 4 to 6 s each on 16 vCPUs (AMD EPYC).", "HSE06 band edges of a bulk crystal in our DFT code, 2 runs (8 to 14 atoms): 18 to 32 s each on 16 vCPUs (Intel Xeon).", "r²SCAN+rVV10 relaxation of a slab in our DFT code, 6 runs (40 to 166 atoms): 37 to 3,903 s each on 16 vCPUs (Intel Xeon).", "r²SCAN+rVV10 single point of a slab in our DFT code, 5 runs (40 to 166 atoms): 60 to 487 s each on 16 vCPUs (Intel Xeon).", "structure search with the learned potential PET-MAD and D3 (166 atoms): 486 s on 16 vCPUs (Intel Xeon).", "r²SCAN+rVV10 single point of a slab in our DFT code, 2 runs (166 atoms): 209 to 319 s each on 32 vCPUs (AMD EPYC, Intel Xeon).", "r²SCAN+rVV10 single point of a slab in our DFT code (40 atoms): 82 s on 8 vCPUs (AMD EPYC).", "r²SCAN+rVV10 single point of a slab in our DFT code, 2 runs (126 atoms): 70 to 169 s each on 16 vCPUs (AMD EPYC, Intel Xeon).", "potentials and band edges of a bulk crystal in our DFT code, in r²SCAN+rVV10, 2 runs (8 to 14 atoms): 5 to 8 s each on 16 vCPUs (Intel Xeon).", "r²SCAN+rVV10 relaxation of a slab in our DFT code, 2 runs (126 to 166 atoms): 103 to 199 s each on 16 vCPUs (AMD EPYC, Intel Xeon).", "energies of bare slabs, with their faces cut and relaxed, in the learned potential PET-MAD with D3 (126 atoms): 132 s on 4 vCPUs (Intel Xeon).", "HSE06 band edges of BaTe₃, at listed points and over the zone, in our DFT code (8 atoms): 19 s on 16 vCPUs (AMD EPYC).", "HSE06 band edges of ZnGa₂O₄, at listed points and over the zone, in our DFT code (14 atoms): 19 s on 16 vCPUs (AMD EPYC)."]}